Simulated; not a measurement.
{"material": "Cmc2₁ Bi₂SiO₅(100) on P-43m Cu₃NbSe₄(110)", "family": "junctions of semiconductors and insulators", "design": {"substrate": "Cu3NbSe4", "film": "Bi2SiO5", "fit": 1}, "method": "One abrupt interface between two stoichiometric slabs in vacuum, at 0 K, with the film strained to the substrate. Indices are on the axes of each space group's standard setting. Each crystal was relaxed beforehand in r²SCAN+rVV10 in VASP. The learned potential PET-MAD ranked its faces and endings, and with D3 chose the arrangement, and but for magnetic metals and some other magnets set the film's thinning and inner displacements and each slab's far face, which DFT holds as they are. r²SCAN+rVV10 in our DFT code (PAW, 480 eV, dipole correction) relaxed up to 6 Å on each side of the interface, and the same atoms of each slab alone, for up to three pairs of endings. The values are those of the pair with the highest work of separation less the cost of its two cuts, which is the potential's less what the bare slabs gain in DFT. Band edges are those of the unstrained bulk crystals in HSE06, plus any spin–orbit shift from r²SCAN in VASP, lined up by the atoms' potentials in each slab's middle, and followed to the interface along any field there.", "check_against_measurements": {"summary": "The valence offsets were compared with published measurements on 103 pairs, whatever face was measured, and the conduction offsets on 40, many of them derived from measured gaps. They were 0.91 and 0.93 eV off (root mean square). Half of the valence offsets were within 0.38 eV, but 19 missed by over 1 eV, and the worst by 3.9 eV. Sorted afterwards, those with a face that is said to be made neutral by a partly filled plane, or with a warning of a field, did no better than predicting no change, and those with a gap of over 6 eV were about 1.2 eV off. The work and the dipole are unchecked. About a fifth of the library was added after this comparison: most of its magnets, ordered alloys and semimetals, every crystal of over 24 atoms, and those with Pr, Nd or a noble gas.", "properties": {"valence offset": {"bar": "missed, with a mean error in a change of 0.92 eV, against a bar of 0.35 and 1.76 for predicting no change", "least_change_taken_as_resolved": "0.95 eV"}, "conduction offset": {"bar": "missed, with a mean error in a change of 0.70 eV, against a bar of 0.35 and 1.42 for predicting no change", "least_change_taken_as_resolved": "0.95 eV"}}}, "warnings": ["Nothing tests how far the two crystals would react in time, or whether this interface could be grown. Other faces, endings or oxygen contents can give very different values."], "caution": "Some of these results are doubtful; see the notes after them.", "substrate": {"formula": "Cu3NbSe4", "space_group": "P-43m", "lattice_lengths_A": [5.622, 5.622, 5.622], "face": "(110)", "cells_in_the_ending": 1, "outer_planes_before_relaxing": "CuSe, CuNbSe₂ at 2.0 Å (the cut goes through a plane of Cu₂Se₂, and leaves it partly filled, with CuSe)", "on_the_relaxed_bare_face": "each element's outermost atom lies at a depth of 0.0 Å for Se, 0.4 Å for Cu and 2.0 Å for Nb", "r2scan_rvv10_gap_without_spin_orbit_coupling_eV": 1.51, "spin_orbit_coupling_included": true, "bare_ionisation_energy_eV": 5.36}, "film": {"formula": "Bi2SiO5", "space_group": "Cmc2_1", "lattice_lengths_A": [15.134, 5.467, 5.31], "face": "(100)", "cells_in_the_ending": 1, "outer_planes_before_relaxing": "O₂, Bi₂ at 1.3 Å, O₂ at 2.4 Å (the cut goes through a plane of O₄, and leaves it partly filled, with O₂)", "on_the_relaxed_bare_face": "each element's outermost atom lies at a depth of 0.0 Å for Bi, 0.7 Å for O and 4.6 Å for Si", "note": "The lattice lengths are the unstrained crystal's, and the bare levels the strained film's.", "r2scan_rvv10_gap_without_spin_orbit_coupling_eV": 3.26, "spin_orbit_coupling_included": true, "bare_ionisation_energy_eV": 6.96}, "fit": "3 cells of Bi₂SiO₅(100) on 2 of Cu₃NbSe₄(110), with [010] along [001], in 89.4 Å² and 240 atoms; the film is strained by +2.8% and −0.2% in the plane and −1.1% along its normal", "values": {"valence_offset_eV": -1.72, "work_of_separation_J_per_m2": 0.85, "shortest_distance_across_A": 1.86, "interface_dipole_eV": -0.12, "alignment": "between types I and II, as the two conduction edges are nearly level"}, "standard_errors": {}, "definitions": {"valence_offset_eV": "The film's valence edge less the substrate's.", "work_of_separation_J_per_m2": "The energy to part the interface into two relaxed slabs, with the film still strained.", "shortest_distance_across_A": "The shortest distance between an atom of the substrate and one of the film.", "interface_dipole_eV": "How far joining raises the film's levels against the substrate's, from where a common vacuum level puts them."}, "search": ["the learned potential PET-MAD, with D3's dispersion, relaxed 32 placings, and has a work of separation of 0.87 J/m² for this one", "Cu₃NbSe₄ ends, before relaxing and in one cell of its face, in CuSe, CuNbSe₂ at 2.0 Å (the cut goes through a plane of Cu₂Se₂, and leaves it partly filled, with CuSe)", "Bi₂SiO₅ ends, before relaxing and in one cell of its face, in O₂, Bi₂ at 1.3 Å, O₂ at 2.4 Å (the cut goes through a plane of O₄, and leaves it partly filled, with O₂)"], "bonding": "shortest distance across 1.86 Å (O–Cu, the film's atom first); contacts within 1.17 times their covalent radii and 0.7 Å of both atoms' shortest: O–Cu 2.2 per nm² at 1.86–1.94 Å, Bi–Se 1.1 per nm² at 2.90 Å", "structure": {"cell_A": [[5.622, 0.0, 0.0], [0.0, 15.902, 0.0], [0.0, 0.0, 61.44]], "symbols": "Se Cu Cu Nb Se Se Se Cu Cu Se Cu Nb Se Se Se Cu Cu Se Cu Nb Se Se Se Cu Cu Se Cu Nb Se Se Se Cu Cu Se Cu Nb Se Se Se Cu Cu Se Cu Nb Se Se Cu Se Se Cu Cu Nb Se Se Se Cu Cu Se Cu Nb Se Se Se Cu Cu Se Cu Nb Se Se Se Cu Cu Se Cu Nb Se Se Se Cu Cu Se Cu Nb Se Se Se Cu Cu Se Cu Nb Se Se Cu Se O O Bi Bi O O Si Si O O O O Bi Bi O O O O Bi Bi O O Si Si O O O O Bi Bi O O O O Bi Bi O O Si Si O O O O Bi Bi O O O O Bi Bi O O Si Si O O O O Bi Bi O O O O Bi Bi O O Si Si O O O O Bi Bi O O O O Bi Bi O O Si Si O O O O Bi Bi O O O O Bi Bi O O Si Si O O O O Bi Bi O O O O Bi Bi O O Si Si O O O O Bi Bi O O O O Bi Bi O O Si Si O O O O Bi Bi O O", "substrate_atoms": 96, "positions_from_the_learned_potential_A": [[4.3, 8.19, 6.87], [3.05, 2.12, 7.37], [0.01, 7.99, 8.89], [2.81, 7.94, 8.84], [1.38, 2.06, 8.98], [1.4, 6.0, 8.84], [4.23, 3.98, 10.86], [2.76, 5.95, 10.84], [2.85, 1.96, 10.9], [4.21, 7.91, 10.86], [0.0, 3.98, 12.85], [2.81, 3.98, 12.85], [1.4, 5.98, 12.85], [1.4, 1.98, 12.85], [4.23, 0.0, 14.83], [2.81, 1.99, 14.84], [2.81, 5.96, 14.84], [4.23, 3.98, 14.85], [0.0, 0.0, 16.83], [2.81, 0.0, 16.83], [1.4, 2.0, 16.83], [1.4, 5.95, 16.83], [4.23, 3.98, 18.81], [2.81, 5.96, 18.82], [2.81, 1.99, 18.82], [4.23, 0.0, 18.83], [0.0, 3.98, 20.81], [2.81, 3.98, 20.81], [1.4, 5.98, 20.81], [1.4, 1.98, 20.81], [4.23, 0.0, 22.78], [2.81, 1.99, 22.79], [2.81, 5.96, 22.79], [4.23, 3.98, 22.81], [0.0, 0.0, 24.78], [2.81, 0.0, 24.78], [1.4, 2.0, 24.78], [1.4, 5.95, 24.78], [4.18, 3.96, 26.71], [2.86, 5.97, 26.7], [2.82, 1.97, 26.76], [4.22, 15.89, 26.78], [5.57, 4.05, 28.68], [2.76, 4.06, 28.71], [1.3, 6.04, 28.54], [1.31, 2.03, 28.74], [2.33, 5.88, 30.59], [4.17, 4.3, 30.64], [4.3, 0.24, 6.87], [3.05, 10.07, 7.37], [0.01, 0.03, 8.89], [2.81, 15.9, 8.84], [1.38, 10.01, 8.98], [1.4, 13.95, 8.84], [4.23, 11.93, 10.86], [2.76, 13.9, 10.84], [2.85, 9.91, 10.9], [4.21, 15.86, 10.86], [0.0, 11.93, 12.85], [2.81, 11.93, 12.85], [1.4, 13.93, 12.85], [1.4, 9.93, 12.85], [4.23, 7.95, 14.83], [2.81, 9.94, 14.84], [2.81, 13.91, 14.84], [4.23, 11.93, 14.85], [0.0, 7.95, 16.83], [2.81, 7.95, 16.83], [1.4, 9.95, 16.83], [1.4, 13.9, 16.83], [4.23, 11.93, 18.81], [2.81, 13.91, 18.82], [2.81, 9.94, 18.82], [4.23, 7.95, 18.83], [0.0, 11.93, 20.81], [2.81, 11.93, 20.81], [1.4, 13.93, 20.81], [1.4, 9.93, 20.81], [4.23, 7.95, 22.78], [2.81, 9.94, 22.79], [2.81, 13.91, 22.79], [4.23, 11.93, 22.81], [0.0, 7.95, 24.78], [2.81, 7.95, 24.78], [1.4, 9.95, 24.78], [1.4, 13.9, 24.78], [4.28, 11.92, 26.78], [2.83, 13.87, 26.79], [2.82, 9.97, 26.75], [4.23, 7.96, 26.77], [0.12, 11.89, 28.74], [2.93, 11.85, 28.83], [1.51, 13.87, 28.86], [1.51, 9.91, 28.76], [2.52, 13.32, 31.0], [4.43, 11.86, 30.77], [1.32, 3.59, 54.57], [2.26, 6.23, 54.57], [0.8, 1.89, 53.52], [2.77, 4.54, 53.51], [1.07, 5.03, 52.14], [2.5, 2.38, 52.14], [3.61, 2.2, 50.97], [5.59, 4.85, 50.98], [4.46, 6.09, 51.16], [4.73, 3.43, 51.14], [2.97, 2.27, 49.5], [0.61, 4.93, 49.5], [3.03, 4.55, 48.47], [0.6, 1.89, 48.49], [1.87, 6.01, 47.19], [1.73, 3.36, 47.2], [4.54, 3.36, 47.22], [4.68, 6.0, 47.22], [3.41, 1.89, 45.92], [0.22, 4.55, 45.95], [3.62, 4.96, 44.84], [5.61, 2.3, 44.84], [0.81, 2.19, 43.47], [2.79, 4.84, 43.46], [1.67, 6.08, 43.47], [1.94, 3.42, 43.47], [5.61, 2.3, 42.09], [3.61, 4.96, 42.09], [0.22, 4.55, 40.99], [3.41, 1.89, 41.01], [4.68, 6.01, 39.71], [4.54, 3.36, 39.71], [1.73, 3.36, 39.74], [1.87, 6.0, 39.74], [0.6, 1.89, 38.44], [3.03, 4.55, 38.47], [0.58, 4.89, 37.41], [2.87, 2.3, 37.48], [3.6, 2.15, 36.06], [5.5, 4.81, 35.96], [4.52, 6.14, 35.77], [4.53, 3.49, 35.82], [2.57, 1.91, 34.84], [0.95, 4.82, 34.76], [2.13, 3.73, 33.29], [0.67, 1.09, 31.37], [1.77, 5.75, 32.36], [0.42, 2.81, 32.49], [1.32, 8.89, 54.57], [2.26, 11.53, 54.57], [0.8, 7.19, 53.52], [2.77, 9.84, 53.51], [1.07, 10.33, 52.14], [2.5, 7.68, 52.14], [3.61, 7.5, 50.97], [5.59, 10.15, 50.98], [4.46, 11.39, 51.16], [4.73, 8.73, 51.14], [2.97, 7.57, 49.5], [0.61, 10.23, 49.5], [3.03, 9.85, 48.47], [0.6, 7.2, 48.49], [1.87, 11.31, 47.19], [1.73, 8.66, 47.2], [4.54, 8.66, 47.22], [4.68, 11.31, 47.22], [3.41, 7.19, 45.92], [0.22, 9.85, 45.95], [3.62, 10.26, 44.84], [5.61, 7.6, 44.84], [0.81, 7.5, 43.47], [2.79, 10.14, 43.46], [1.67, 11.38, 43.47], [1.94, 8.72, 43.47], [5.61, 7.6, 42.09], [3.61, 10.26, 42.09], [0.22, 9.85, 40.99], [3.41, 7.2, 41.01], [4.68, 11.31, 39.71], [4.54, 8.66, 39.71], [1.73, 8.66, 39.74], [1.87, 11.31, 39.74], [0.6, 7.19, 38.44], [3.03, 9.85, 38.47], [0.72, 10.29, 37.3], [2.92, 7.61, 37.33], [3.66, 7.54, 35.9], [5.58, 10.22, 35.88], [4.44, 11.43, 35.81], [4.77, 8.78, 35.78], [2.67, 7.7, 34.62], [0.91, 10.45, 34.59], [2.6, 10.1, 33.18], [0.89, 7.19, 33.53], [1.67, 11.71, 32.19], [1.53, 8.67, 32.2], [1.32, 14.19, 54.57], [2.26, 0.93, 54.57], [0.8, 12.5, 53.52], [2.77, 15.15, 53.51], [1.07, 15.63, 52.14], [2.5, 12.98, 52.14], [3.61, 12.8, 50.97], [5.59, 15.46, 50.98], [4.46, 0.78, 51.16], [4.73, 14.04, 51.14], [2.97, 12.87, 49.5], [0.61, 15.54, 49.5], [3.03, 15.15, 48.47], [0.6, 12.5, 48.49], [1.87, 0.7, 47.19], [1.73, 13.96, 47.2], [4.54, 13.96, 47.22], [4.68, 0.7, 47.22], [3.41, 12.49, 45.92], [0.22, 15.15, 45.95], [3.62, 15.56, 44.84], [5.61, 12.9, 44.84], [0.81, 12.8, 43.47], [2.79, 15.44, 43.46], [1.67, 0.78, 43.47], [1.94, 14.02, 43.47], [5.61, 12.9, 42.09], [3.61, 15.56, 42.09], [0.22, 15.15, 40.99], [3.41, 12.5, 41.01], [4.68, 0.7, 39.71], [4.54, 13.96, 39.71], [1.73, 13.96, 39.74], [1.87, 0.7, 39.74], [0.6, 12.49, 38.44], [3.03, 15.15, 38.47], [0.87, 15.53, 37.33], [2.81, 12.87, 37.37], [3.58, 12.83, 35.96], [5.61, 15.46, 36.0], [4.56, 0.82, 36.06], [4.7, 14.07, 35.97], [2.66, 13.05, 34.65], [0.77, 15.48, 34.58], [2.77, 15.75, 33.77], [0.76, 12.94, 33.57], [2.61, 1.14, 32.1], [1.67, 14.46, 32.33]], "relaxed_positions_A": [[4.3, 8.19, 6.87], [3.05, 2.12, 7.37], [0.01, 7.99, 8.89], [2.81, 7.94, 8.84], [1.38, 2.06, 8.98], [1.4, 6.0, 8.84], [4.23, 3.98, 10.86], [2.76, 5.95, 10.84], [2.85, 1.96, 10.9], [4.21, 7.91, 10.86], [0.0, 3.98, 12.85], [2.81, 3.98, 12.85], [1.4, 5.98, 12.85], [1.4, 1.98, 12.85], [4.23, 0.0, 14.83], [2.81, 1.99, 14.84], [2.81, 5.96, 14.84], [4.23, 3.98, 14.85], [0.0, 0.0, 16.83], [2.81, 0.0, 16.83], [1.4, 2.0, 16.83], [1.4, 5.95, 16.83], [4.23, 3.98, 18.81], [2.81, 5.96, 18.82], [2.81, 1.99, 18.82], [4.23, 0.0, 18.83], [0.0, 3.98, 20.81], [2.81, 3.98, 20.81], [1.4, 5.98, 20.81], [1.4, 1.98, 20.81], [4.23, 0.0, 22.78], [2.81, 1.99, 22.79], [2.81, 5.96, 22.79], [4.23, 3.98, 22.81], [0.0, 0.0, 24.78], [2.81, 0.0, 24.78], [1.4, 2.0, 24.78], [1.4, 5.95, 24.78], [4.17, 3.98, 26.68], [2.83, 5.99, 26.73], [2.84, 1.96, 26.74], [4.23, 15.89, 26.78], [5.56, 4.03, 28.65], [2.74, 4.02, 28.67], [1.29, 6.03, 28.61], [1.28, 2.01, 28.67], [2.35, 5.76, 30.63], [4.14, 4.13, 30.61], [4.3, 0.24, 6.87], [3.05, 10.07, 7.37], [0.01, 0.03, 8.89], [2.81, 15.9, 8.84], [1.38, 10.01, 8.98], [1.4, 13.95, 8.84], [4.23, 11.93, 10.86], [2.76, 13.9, 10.84], [2.85, 9.91, 10.9], [4.21, 15.86, 10.86], [0.0, 11.93, 12.85], [2.81, 11.93, 12.85], [1.4, 13.93, 12.85], [1.4, 9.93, 12.85], [4.23, 7.95, 14.83], [2.81, 9.94, 14.84], [2.81, 13.91, 14.84], [4.23, 11.93, 14.85], [0.0, 7.95, 16.83], [2.81, 7.95, 16.83], [1.4, 9.95, 16.83], [1.4, 13.9, 16.83], [4.23, 11.93, 18.81], [2.81, 13.91, 18.82], [2.81, 9.94, 18.82], [4.23, 7.95, 18.83], [0.0, 11.93, 20.81], [2.81, 11.93, 20.81], [1.4, 13.93, 20.81], [1.4, 9.93, 20.81], [4.23, 7.95, 22.78], [2.81, 9.94, 22.79], [2.81, 13.91, 22.79], [4.23, 11.93, 22.81], [0.0, 7.95, 24.78], [2.81, 7.95, 24.78], [1.4, 9.95, 24.78], [1.4, 13.9, 24.78], [4.28, 11.92, 26.78], [2.83, 13.88, 26.78], [2.8, 9.97, 26.77], [4.23, 7.97, 26.78], [0.09, 11.92, 28.76], [2.91, 11.9, 28.83], [1.48, 13.92, 28.81], [1.49, 9.96, 28.8], [2.55, 13.52, 30.94], [4.38, 12.0, 30.8], [1.31, 3.59, 54.58], [2.24, 6.24, 54.58], [0.79, 1.9, 53.53], [2.76, 4.55, 53.53], [1.06, 5.03, 52.16], [2.49, 2.38, 52.15], [3.6, 2.2, 50.99], [5.58, 4.86, 50.99], [4.45, 6.09, 51.17], [4.72, 3.44, 51.16], [2.95, 2.27, 49.51], [0.6, 4.94, 49.52], [3.02, 4.56, 48.48], [0.59, 1.9, 48.5], [1.86, 6.01, 47.2], [1.72, 3.36, 47.21], [4.53, 3.36, 47.23], [4.67, 6.01, 47.24], [3.4, 1.89, 45.94], [0.21, 4.55, 45.96], [3.61, 4.96, 44.85], [5.59, 2.3, 44.86], [0.8, 2.2, 43.48], [2.78, 4.84, 43.48], [1.66, 6.08, 43.48], [1.93, 3.42, 43.48], [5.6, 2.3, 42.1], [3.6, 4.96, 42.1], [0.21, 4.56, 41.0], [3.4, 1.9, 41.02], [4.67, 6.01, 39.72], [4.53, 3.36, 39.73], [1.72, 3.36, 39.75], [1.86, 6.01, 39.76], [0.59, 1.89, 38.45], [3.02, 4.55, 38.48], [0.6, 4.88, 37.43], [2.85, 2.28, 37.52], [3.59, 2.15, 36.1], [5.5, 4.81, 35.99], [4.54, 6.15, 35.84], [4.49, 3.5, 35.89], [2.56, 1.91, 34.87], [0.92, 4.8, 34.77], [2.18, 3.75, 33.34], [0.73, 1.12, 31.37], [1.9, 5.78, 32.44], [0.51, 2.87, 32.45], [1.31, 8.89, 54.58], [2.24, 11.54, 54.58], [0.79, 7.2, 53.53], [2.76, 9.85, 53.53], [1.06, 10.33, 52.16], [2.49, 7.68, 52.15], [3.6, 7.51, 50.99], [5.58, 10.16, 50.99], [4.45, 11.39, 51.17], [4.72, 8.74, 51.16], [2.95, 7.57, 49.51], [0.6, 10.24, 49.52], [3.02, 9.86, 48.48], [0.59, 7.2, 48.5], [1.86, 11.31, 47.2], [1.72, 8.66, 47.21], [4.53, 8.66, 47.23], [4.67, 11.31, 47.24], [3.4, 7.19, 45.94], [0.21, 9.86, 45.96], [3.61, 10.26, 44.85], [5.59, 7.6, 44.86], [0.8, 7.5, 43.48], [2.78, 10.14, 43.48], [1.66, 11.38, 43.48], [1.93, 8.72, 43.48], [5.6, 7.6, 42.1], [3.6, 10.26, 42.1], [0.21, 9.86, 41.0], [3.4, 7.2, 41.02], [4.67, 11.31, 39.72], [4.53, 8.66, 39.73], [1.72, 8.66, 39.75], [1.86, 11.31, 39.76], [0.59, 7.19, 38.45], [3.02, 9.86, 38.48], [0.71, 10.28, 37.36], [2.9, 7.59, 37.39], [3.64, 7.53, 35.95], [5.57, 10.21, 35.93], [4.46, 11.44, 35.87], [4.73, 8.79, 35.85], [2.65, 7.68, 34.69], [0.9, 10.4, 34.64], [2.61, 10.13, 33.23], [0.91, 7.2, 33.53], [1.64, 11.68, 32.24], [1.6, 8.67, 32.23], [1.31, 14.19, 54.58], [2.24, 0.94, 54.58], [0.79, 12.5, 53.53], [2.76, 15.15, 53.53], [1.06, 15.63, 52.16], [2.49, 12.98, 52.15], [3.6, 12.81, 50.99], [5.58, 15.46, 50.99], [4.45, 0.79, 51.17], [4.72, 14.04, 51.16], [2.95, 12.87, 49.51], [0.6, 15.54, 49.52], [3.02, 15.16, 48.48], [0.59, 12.5, 48.5], [1.86, 0.71, 47.2], [1.72, 13.96, 47.21], [4.53, 13.96, 47.23], [4.67, 0.71, 47.24], [3.4, 12.49, 45.94], [0.21, 15.16, 45.96], [3.61, 15.56, 44.85], [5.59, 12.9, 44.86], [0.8, 12.8, 43.48], [2.78, 15.44, 43.48], [1.66, 0.78, 43.48], [1.93, 14.02, 43.48], [5.6, 12.9, 42.1], [3.6, 15.56, 42.1], [0.21, 15.16, 41.0], [3.4, 12.5, 41.02], [4.67, 0.71, 39.72], [4.53, 13.96, 39.73], [1.72, 13.96, 39.75], [1.86, 0.71, 39.76], [0.59, 12.49, 38.45], [3.02, 15.16, 38.48], [0.85, 15.52, 37.37], [2.81, 12.87, 37.4], [3.58, 12.83, 35.99], [5.6, 15.46, 36.03], [4.57, 0.83, 36.1], [4.67, 14.09, 36.0], [2.65, 13.02, 34.68], [0.78, 15.49, 34.63], [2.79, 15.73, 33.79], [0.75, 12.95, 33.56], [2.64, 1.14, 32.14], [1.66, 14.49, 32.36]], "largest_force_eV_per_A": 0.051}, "notes_on_the_results": {"known_limit": "Our DFT code often warns that a k-mesh, which is shifted off Γ, lacks the crystal's symmetry. For 107 bulk crystals with that warning, the HSE06 gaps were within 0.1 eV of VASP's. Its effect on the slabs is untested. ", "warnings": ["Cu₃NbSe₄'s bare levels, and so the dipole, are those of its partly filled plane, and may be far from a real surface's. So may the line-up, where the crystals hardly bond.", "Bi₂SiO₅'s bare levels, and so the dipole, are those of its partly filled plane, and may be far from a real surface's. So may the line-up, where the crystals hardly bond.", "The joined cell has rearranged, moving an atom of Bi in Bi₂SiO₅ by 2.3 Å, and another search could end elsewhere.", "The crystals have begun to react or mix, and the values include that. These atoms have lost at least half of their shortest bonds to their own crystal, and are bonded to the other: 1 Bi of Bi₂SiO₅ (from O to Se).", "Alone, the slab of Bi₂SiO₅ has rearranged, moving an atom of Bi by 2.5 Å, much as in the joined cell. Its bare levels are that slab's, and the work is measured against it."]}, "run_times": ["structure search with the learned potential PET-MAD and D3 (240 atoms): 1,283 s on 16 vCPUs (AMD EPYC).", "r²SCAN+rVV10 potentials and edges of a bulk crystal in our DFT code, 2 runs (8 to 16 atoms): 6 s each on 16 vCPUs (AMD EPYC).", "HSE06 band edges of a bulk crystal in our DFT code, 2 runs (8 to 16 atoms): 21 to 23 s each on 16 vCPUs (AMD EPYC).", "r²SCAN+rVV10 relaxation of a slab in our DFT code (240 atoms): 1,834 s on 60 vCPUs (Intel Xeon).", "r²SCAN+rVV10 single point of a slab in our DFT code (240 atoms): 362 s on 60 vCPUs (Intel Xeon).", "r²SCAN+rVV10 relaxation of a slab in our DFT code, 2 runs (96 to 144 atoms): 212 to 265 s each on 16 vCPUs (AMD EPYC, Intel Xeon).", "r²SCAN+rVV10 single point of a slab in our DFT code, 2 runs (96 to 144 atoms): 97 to 406 s each on 16 vCPUs (AMD EPYC, Intel Xeon)."]}